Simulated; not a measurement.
{"solid": "MoOCl4", "about": "A crystal that was tested as a rival to conductors in their atomic layer deposition. It may be unstable, or no solid at these temperatures. It was relaxed from a database's structure, with no shaking. No other forms were searched, so this needn't be the lowest or the usual one.", "method": "Plane-wave PAW DFT, with no Hubbard U or spin–orbit coupling. rev-vdW-DF2 made the structures, and the other functionals are single points on those. Each energy had a search for lower electronic states, and is extrapolated to no smearing. optB88-vdW is close kin to rev-vdW-DF2, so their agreement shows little, and RPBE has no dispersion, which leaves layered and molecular crystals strained or unbound. Every functional's thermal terms come from rev-vdW-DF2's harmonic phonons (by phonopy), at a fixed volume, with no electronic, magnetic or configurational entropy. Melting, sublimation and other changes of phase are ignored.", "lab_check": "This sort of solid hasn't been checked against measurements here.", "formation_in_eV_an_atom": {"from": "solid Mo and O₂ as an ideal gas at 1 bar and Cl₂ as an ideal gas at 1 bar", "static_energy": {"rev-vdW-DF2": -1.231, "r²SCAN+rVV10": -1.307, "optB88-vdW": -1.314, "RPBE": -1.016}, "agreement_on_that": "The methods agree on the sign, and range over 0.30 eV an atom, or 24% of their mean.", "enthalpy_at_298_K": {"rev-vdW-DF2": -1.214, "r²SCAN+rVV10": -1.289, "optB88-vdW": -1.296, "RPBE": -0.998}, "free_energy_at_200_°C": {"rev-vdW-DF2": -0.905, "r²SCAN+rVV10": -0.981, "optB88-vdW": -0.988, "RPBE": -0.69}, "free_energy_at_300_°C": {"rev-vdW-DF2": -0.842, "r²SCAN+rVV10": -0.918, "optB88-vdW": -0.925, "RPBE": -0.627}, "free_energy_at_400_°C": {"rev-vdW-DF2": -0.78, "r²SCAN+rVV10": -0.856, "optB88-vdW": -0.863, "RPBE": -0.565}}, "in_rev-vdW-DF2": {"space_group": "P-1 (2)", "volume_in_Å³_an_atom": 23.9, "shortest_distances_in_Å": {"Cl–Cl": 3.196, "Cl–Mo": 2.283, "Cl–O": 3.072, "Mo–O": 1.667, "O–O": 3.277}, "structure": {"cell": {"a_Å": 6.165, "b_Å": 7.326, "c_Å": 6.909, "alpha": 104.061, "beta": 90.737, "gamma": 107.861}, "fractional_positions": "Mo 0.0759 0.2226 0.2710; Mo 0.9241 0.7774 0.7290; Cl 0.1886 0.1031 0.8502; Cl 0.3408 0.0704 0.3158; Cl 0.1718 0.6750 0.8946; Cl 0.8282 0.3250 0.1054; Cl 0.3659 0.5031 0.2646; Cl 0.8114 0.8969 0.1498; Cl 0.6592 0.9296 0.6842; Cl 0.6341 0.4969 0.7354; O 0.9990 0.7226 0.4964; O 0.0010 0.2774 0.5036"}, "phonons": {"atoms_in_the_supercell": 36, "highest_in_cm⁻¹_with_no_LO–TO_splitting": 1001, "zero_point_energy_in_eV_an_atom": 0.043, "entropy_at_298_K_in_J/K_a_mole_of_formula_units": 198.1}}, "Kohn–Sham_gap_in_eV_on_the_k-mesh,_which_can_miss_the_band_edges_or_a_crossing": {"rev-vdW-DF2": 1.37, "r²SCAN+rVV10": 1.59, "optB88-vdW": 1.37, "RPBE": 1.44}, "doubts": ["Some of these results are doubtful; see the notes after them."], "notes_on_the_results": {"doubts": ["4.3% of its modes are imaginary, down to 67i cm⁻¹, so either this structure would distort or the supercell or its k-mesh is too small. They count as 50 cm⁻¹, which makes its entropy doubtful."]}, "run_times": ["rev-vdW-DF2 relaxation of a crystal (12 atoms): 39 s on 16 vCPUs (AMD EPYC).", "rev-vdW-DF2 single point, with a search for lower electronic states (12 atoms): 17 s on 16 vCPUs (AMD EPYC).", "r²SCAN+rVV10 single point, with a search for lower electronic states (12 atoms): 46 s on 16 vCPUs (AMD EPYC).", "optB88-vdW single point, with a search for lower electronic states (12 atoms): 39 s on 16 vCPUs (AMD EPYC).", "RPBE single point, with a search for lower electronic states (12 atoms): 34 s on 16 vCPUs (Intel Xeon).", "rev-vdW-DF2 forces for phonopy's finite displacements, in the DFT code (36 atoms): 182 s on 16 vCPUs (AMD EPYC)."]}